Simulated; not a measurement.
{"what": "One Ar atom of 25 eV hits bare Si(100), with buckled dimers (p(2×2)), at 55° from the normal, as an ion from a plasma would", "aimed_at": "point 1 of an evenly scattered sequence, travelling at 198° from the x axis", "series": "Other records change one of the energy, the projectile, the angle, the aim and the surface.", "method": "Born–Oppenheimer dynamics on r²SCAN forces from plane-wave PAW DFT in VASP, at a cutoff of 400 eV, with the PAW files Si_GW, H_GW and Ar_GW, the Γ point, Gaussian smearing of 0.08 eV and no dipole correction. Our script moved the atoms by velocity Verlet, with a varying time step. The slab was relaxed in r²SCAN, to forces of 0.04 eV/Å, and starts at rest, with no thermal or zero-point motion. The Ar arrives as a neutral atom with 25 eV far from the surface, and stands for an ion that has been neutralised on its way in. The atoms at the slab's back are on weak springs, with friction and a mass of at least 16 daltons, so that they take up the shock as a deep solid would. Atoms over 6.1 Å to the side of the first contact have a weaker friction, which takes up what would have spread sideways, unless the projectile has touched them or they're off their sites. Spin-polarised states are tried as atoms come loose. They're also tried every 70 steps while a bond is broken. From 204 fs on, up to 32 more trials come every four steps while a recoil of B, C, N, O, S, Se, Mo or W that has been torn from its bonds has no moment, or has come back with a high spin (when a lower one is tried), and up to 20 of them every ten steps while a bond is broken and there's no spin. A torn recoil counts as loose. If a trial's state is lower, and the atom or group that gains the moment is loose, that gets the difference back as motion, having been pulled back by too high a state. Otherwise the difference is lost. Whatever comes clear of the slab is taken out of the cell, and its energy is corrected for the rest of its way by calculating it and the slab apart. The run ends 60 fs after the last atom had 1 eV or was on its way out, or at a limit of time or steps. It goes on for up to 510 fs after the hardest collision while a halogen, or a projectile heavier than He, is driven in and most of the energy is potential, since it may then rebound. This one first stopped at 225 fs, and was continued in case a displaced atom had been slow only at its turning point. If a bond has changed, an atom other than H is over 2 Å from its place, or the slab has gained or lost an atom, it's then relaxed with its back held, which is a sudden quench.", "surface": "The slab was cut from the bulk crystal, with 7 atomic layers and an H-capped back. The lowest 2 layers and their H are held. The p(2×2) buckling stands in for the real face's closely related c(4×2). For this impact it was repeated sideways, to 2 times the area and thickened by 2.7 Å of its crystal. The cell is Si₁₄₄H₃₂, over 236 Å², and 11.9 Å thick. Here only 64 atoms count as its back, and the rest are free.", "known_errors": "This is one trajectory, and no yield or mean. The first collision changes smoothly with the aim and the energy, but what leaves and what damage stays can change wholly with a shift of a few tenths of an Å, as a real surface's vibrations would bring. The surface is undamaged, where one under a plasma is soon disordered. The electrons stay in their ground state, so an ion's neutralisation energy and any heating of the electrons are left out. The usual cells' sizes and frictions were tested with the learned potential NEP89 and a ZBL repulsion, on 780 impacts of Ar at 25 to 75 eV on 13 surfaces, against cells of about 800 to 1,500 atoms, which for the amorphous ones were wider but no deeper. The projectile's fate was the same in 97%, and the energy that it kept differed by a mean 0.4% of the impact's. Where either cell lost an atom off its top, both lost as many in about 70%. The counts of broken bonds differed by 28% of their mean. This sort of impact hasn't been checked against measurements.", "depths": "Depths count down from the host's top, which is the highest atom of its own elements in the slab at rest, outside any loose molecule, and are negative above that. Bonds are judged by distance.", "first_atoms_near_the_line_of_flight_in_r²SCAN": [{"atom": "Si", "depth_Å": 0.0, "off_the_line_by_Å": 0.8, "bonded_to": "3 Si", "its_shortest_bond_Å": 2.32}, {"atom": "Si", "depth_Å": 1.43, "off_the_line_by_Å": 1.31, "bonded_to": "4 Si", "its_shortest_bond_Å": 2.33}, {"atom": "Si", "depth_Å": 0.7, "off_the_line_by_Å": 1.26, "bonded_to": "3 Si", "its_shortest_bond_Å": 2.32}, {"atom": "Si", "depth_Å": 2.98, "off_the_line_by_Å": 1.92, "bonded_to": "4 Si", "its_shortest_bond_Å": 2.33}], "outcome_in_r²SCAN": "The Ar is reflected, and keeps 9.41 eV (37.6% of its energy). Nothing else leaves within 537 fs. Once relaxed, atoms of the slab that have moved by over 1 Å: 6 Si (the deepest began 1.4 Å beneath the host's top). The furthest move is 3.34 Å. Bonds between its remaining atoms that are broken: 3 Si–Si. New ones: 7 Si–Si (2.38 to 2.70 Å).", "the_trajectory_in_r²SCAN": {"fs": 537, "steps": 220, "the_projectile's_greatest_depth_Å": -1.01, "its_closest_approaches_Å": {"Si": 1.63}, "falls_to_a_lower_electronic_state": ["0.02 eV at 117 fs"], "what_came_clear": [{"what": "Ar", "through": "the top", "clear_after_fs": 166, "kinetic_energy_far_away_eV": 9.41, "degrees_from_the_normal": 62, "turned_by_degrees": 68, "cost_of_the_rest_of_its_way_when_taken_out_eV": 0.01}], "greatest_kinetic_energy_of_one_of_the_slab's_atoms_eV": {"Si": {"in_the_trajectory": 9.98, "from_a_head-on_collision_of_two_free_atoms": 24.24}}, "where_the_energy_is_at_the_end_eV": {"the_motion_of_all_that_left": 9.41, "the_motion_of_all_that_stayed": 4.02, "potential_energy": 5.67, "taken_up_by_friction": 5.95, "lost_in_changes_of_electronic_state": 0.06, "lost_by_the_total's_error": -0.12}, "some_steps": {"columns": ["fs", "the projectile's depth, Å", "its kinetic energy, eV", "its nearest atom, Å", "the slab's kinetic energy, eV", "the potential energy, eV"], "rows": [[1.2, -2.63, 25.02, "Si 3.75", 0.0, -0.02], [7.1, -2.25, 24.84, "Si 3.12", 0.0, 0.16], [13.1, -1.88, 23.96, "Si 2.50", 0.02, 1.02], [19.2, -1.52, 21.5, "Si 1.95", 0.25, 3.23], [26.0, -1.19, 14.47, "Si 1.63", 3.56, 6.99], [34.2, -1.04, 10.55, "Si 2.00", 10.62, 3.79], [43.6, -1.01, 10.14, "Si 2.74", 12.67, 2.15], [72.8, -1.25, 9.08, "Si 2.42", 7.84, 8.04], [102.1, -1.89, 9.47, "Si 3.20", 4.42, 11.0], [131.0, -2.68, 9.25, "Si 2.98", 2.85, 12.61], [160.1, -3.59, 9.41, "Si 3.90", 4.46, 10.52], [201.3, null, null, null, 5.42, 8.99], [537.3, null, null, null, 4.02, 5.67]]}}, "the_hardest_collision": {"about": "The step with the greatest force on the projectile, before anything had left. Its potential energy counts from the slab at rest and the projectile far away, and is a single point in each method on r²SCAN's structures. ", "fs": 26.0, "depth_Å": -1.19, "nearest_atom": "Si", "distance_Å": 1.63, "r²SCAN_force_eV_per_Å": 23.2, "the_projectile's_kinetic_energy_eV": 14.47, "potential_energy_eV": {"r²SCAN": 6.99, "r²SCAN+rVV10": 6.86, "PBEsol": 6.56, "RPBE": 7.44, "HSE06": 7.14}, "the_methods'_spread": "0.88 eV, which is 4% of the impact's energy"}, "afterwards": {"about": "The slab was relaxed in r²SCAN to forces of 0.06 eV/Å, which can leave a few tenths of an eV of strain. The lasting energy is that of this slab, and of each atom or group that was taken out, relaxed and at rest, over the untouched slab's and the free projectile's. The other methods' are single points on r²SCAN's structures. One k-point couples the damage to its periodic images, so each method's value includes +1.06 eV, by which a shifted 2×2 mesh changes r²SCAN's on the same structures. Each atom's places are those of its periodic image that began nearest the first contact, which needn't be the one that was pushed.", "lasting_energy_eV (negative is downhill)": {"r²SCAN": 3.3, "r²SCAN+rVV10": 3.21, "PBEsol": 2.52, "RPBE": 3.33}, "methods_on_its_sign": "they agree", "starting_places_with_no_like_atom_within_1_Å": "6 Si", "net_moment_before_and_after_μB": [0.0, 2.0], "the_furthest_moves_of_over_1_Å": ["Si from -3.34 1.48 -0.71 to -5.52 3.65 0.59", "Si from -1.78 -0.08 0.00 to -2.36 0.49 -1.51", "Si from -2.53 3.54 -1.45 to -3.64 3.56 -0.88", "Si from -5.40 0.67 -1.45 to -5.47 1.77 -0.88", "Si from -0.88 4.45 -0.01 to -1.26 3.97 -1.05", "Si from -6.32 -0.98 -0.01 to -5.86 -0.62 -1.02"]}, "starting_structure": {"about": "36 atoms at and beneath the first contact, relaxed in r²SCAN. All places are in Cartesian Å, with x and y from the aim, and z from the host's top. The line of flight crosses x = y = 0 at z = 1.99.", "cell": [[10.872, 10.872, 0.0], [-10.872, 10.872, 0.0], [0.0, 0.0, 25.9]], "r²SCAN_gap_on_these_k-points_eV": 0.43, "atoms": ["Si -1.78 -0.08 0.00", "Si 3.65 5.36 0.00", "Si -0.88 4.45 -0.01", "Si 4.55 -0.98 -0.01", "Si -6.32 -0.98 -0.01", "Si -0.88 -6.42 -0.01", "Si -4.76 -2.54 -0.70", "Si 0.69 2.89 -0.71", "Si 2.09 -3.95 -0.71", "Si -3.34 1.48 -0.71", "Si -0.12 0.83 -1.43", "Si -2.70 -1.73 -1.43", "Si 2.74 3.70 -1.44", "Si 2.91 -1.90 -1.45", "Si -2.53 3.54 -1.45", "Si 0.04 -4.76 -1.45", "Si -5.40 0.67 -1.45", "Si 5.47 0.67 -1.45", "Si 0.04 6.11 -1.45", "Si -1.33 -3.25 -2.67", "Si 1.39 -0.53 -2.67", "Si 4.11 2.19 -2.68", "Si -1.32 2.18 -2.98", "Si -4.04 -0.53 -2.98", "Si 1.39 4.90 -2.98", "Si 4.11 -3.25 -2.98", "Si 0.05 -1.92 -4.08", "Si 2.73 0.85 -4.08", "Si -2.71 -4.59 -4.08", "Si -2.66 0.81 -4.31", "Si 0.01 3.57 -4.31", "Si -1.27 -0.59 -5.55", "Si 1.41 2.17 -5.55", "Si 1.37 -3.23 -5.55", "Si 4.05 -0.48 -5.55", "Si 0.05 0.81 -6.90"]}, "run_times": ["r²SCAN relaxation in VASP (176 atoms): 1,310 s on 32 vCPUs (Intel Xeon).", "single points of a free atom or molecule in VASP, in several spin states (r²SCAN) (1 atoms): 32 s on 16 vCPUs (AMD EPYC).", "a leg of a r²SCAN trajectory in VASP, 5 runs (177 atoms): 2,387 to 7,871 s each on 32 vCPUs (AMD EPYC, Intel Xeon).", "r²SCAN relaxation in VASP, after an impact, 2 runs (176 atoms): 3,606 to 5,810 s each on 32 vCPUs (AMD EPYC, Intel Xeon).", "single points in VASP (r²SCAN, r²SCAN+rVV10, PBEsol, RPBE), 3 runs (176 to 177 atoms): 286 to 1,432 s each on 32 vCPUs (AMD EPYC).", "single points of a free atom or molecule in VASP, in several spin states (r²SCAN, r²SCAN+rVV10, PBEsol, RPBE) (1 atoms): 54 s on 16 vCPUs (AMD EPYC).", "single point in VASP (r²SCAN), 2 runs (176 atoms): 540 to 2,822 s each on 32 vCPUs (AMD EPYC, Intel Xeon).", "r²SCAN single point in VASP, with Bader's charges by critic2 (176 atoms): 283 s on 32 vCPUs (AMD EPYC).", "single points in VASP (r²SCAN, HSE06), 2 runs (176 to 177 atoms): 1,723 to 2,179 s each on 32 vCPUs (AMD EPYC).", "single points of a free atom or molecule in VASP, in several spin states (r²SCAN, HSE06) (1 atoms): 52 s on 16 vCPUs (AMD EPYC)."]}